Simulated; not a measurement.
{"formula": "Ac2H5", "space_group": "I4_1/amd", "property": "plasma frequency and Fermi velocity", "method": {"name": "r²SCAN", "program": "The DFT code and BoltzTraP2 26.3.1", "known_error": "In our tests on 28 metals, its plasma frequencies missed the measured ones by 13% in the median and were mostly too high, most of all in the magnets Fe and FeSn, at 1.7 and 2.6 times the measured."}, "notes": ["BoltzTraP2 interpolated the bands from 278 irreducible k-points. The sums over the Fermi surface are at 300 K, without spin–orbit coupling. The plasma frequency is Drude's, unscreened. All electrons are taken to have one mean free path λ, which isn't calculated. Correlations that make electrons heavier are left out."], "values": {"plasma_frequency_eV": 2.41, "rms_fermi_velocity_1e5_m_per_s": 4.94, "resistivity_times_mean_free_path_1e-16_ohm_m2": 44.4, "lowest_plasma_frequency_eV": 1.97, "highest_plasma_frequency_eV": 3.1, "resistivity_times_mean_free_path_along_best_axis_1e-16_ohm_m2": 31.4, "resistivity_times_mean_free_path_along_worst_axis_1e-16_ohm_m2": 56.0}, "structure": {"origin_choice": 2, "cell": {"a": 5.813, "c": 11.938}, "sites": [["Ac", "8e", 0, 0.25, 0.1221], ["H", "4a", 0, 0.75, 0.125], ["H", "16f", 0.2657, 0, 0]], "relaxed_in": "r²SCAN", "starting_structure": "a guess, made by putting other elements into another crystal's structure, and relaxing or resizing it with learned potentials"}, "ground_state": {"method": "r²SCAN", "program": "dft", "energy_above_hull_meV_per_atom": 1, "magnetic_order": "none"}, "notes_on_the_results": {"notes": ["The plasma frequency is 1.97 eV in the ab plane and 3.10 along c, with a root mean square of 2.41. On their own k-mesh, these sums have 0.13 states per eV and atom at the Fermi level.", "The resistivity times λ is 56.0 × 10⁻¹⁶ Ω m² in the ab plane and 31.4 along c, with a harmonic mean of 44.4."]}, "run_times": {"this_property": ["r²SCAN single point with band energies (14 atoms, 245 k-points, bands at 46 k-points): 22 s on 4 vCPUs (Intel Xeon).", "r²SCAN single point with band energies, 4 runs (14 atoms, 245 k-points): from 9 s (bands at 105 k-points) to 32 s (bands at 320 k-points) on 16 vCPUs (Intel Xeon), summing to 64 s.", "BoltzTraP2, band interpolation and Boltzmann transport, 3 runs (14 atoms, 2 bands): from 3 s (105 irreducible k-points) to 4 s (278 irreducible k-points) on 4 vCPUs (AMD EPYC), summing to 11 s.", "Together these used 19 vCPU-minutes."]}}